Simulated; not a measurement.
{"formula": "Hf3Po2", "space_group": "I4/mmm", "property": "plasma frequency and Fermi velocity", "method": {"name": "r²SCAN+rVV10", "program": "The DFT code and BoltzTraP2 26.3.1", "known_error": "In our tests on 28 metals, its plasma frequencies missed the measured ones by 13% in the median and were mostly too high, most of all in the magnets Fe and FeSn, at 1.7 and 2.6 times the measured."}, "notes": ["BoltzTraP2 interpolated the bands from 157 irreducible k-points. The sums over the Fermi surface are at 300 K, without spin–orbit coupling. The plasma frequency is Drude's, unscreened. All electrons are taken to have one mean free path λ, which isn't calculated. Correlations that make electrons heavier are left out.", "The remaining notes are on the crystal's structure and ground state.", "Nearly all the compounds of Po from which the hull is built are copies of like elements' compounds, so a missing competing phase is likelier than usual."], "structure": {"cell": {"a": 3.735, "c": 18.911}, "sites": [["Hf", "2a", 0, 0, 0], ["Hf", "4e", 0, 0, 0.4128], ["Po", "4e", 0, 0, 0.1654]], "relaxed_in": "r²SCAN+rVV10", "starting_structure": "a guess, made by putting other elements into another crystal's structure, with its cell estimated from like compounds, by learned potentials and a fit to DFT's volumes"}, "values": {"plasma_frequency_eV": 2.97, "rms_fermi_velocity_1e5_m_per_s": 3.83, "resistivity_times_mean_free_path_1e-16_ohm_m2": 23.1, "lowest_plasma_frequency_eV": 1.18, "highest_plasma_frequency_eV": 3.54, "resistivity_times_mean_free_path_along_best_axis_1e-16_ohm_m2": 16.6, "resistivity_times_mean_free_path_along_worst_axis_1e-16_ohm_m2": 108}, "ground_state": {"method": "r²SCAN+rVV10", "program": "dft", "energy_above_hull_meV_per_atom": 0, "magnetic_order": "none"}, "notes_on_the_results": {"notes": ["The plasma frequency is 3.54 eV in the ab plane and 1.18 along c, with a root mean square of 2.97. On their own k-mesh, these sums have 0.61 states per eV and atom at the Fermi level.", "The resistivity times λ is 16.6 × 10⁻¹⁶ Ω m² in the ab plane and 108 along c, with a harmonic mean of 23.1."]}, "run_times": {"this_property": ["r²SCAN+rVV10 single point with band energies, 2 runs (5 atoms, 512 k-points): 53 s (bands at 72 k-points) and 58 s (bands at 157 k-points) on 4 vCPUs (Intel Xeon).", "r²SCAN+rVV10 single point with band energies (5 atoms, 512 k-points, bands at 320 k-points): 18 s on 16 vCPUs (Intel Xeon).", "BoltzTraP2, band interpolation and Boltzmann transport, 2 runs (5 atoms): 4 s (3 bands, 72 irreducible k-points) and 5 s (4 bands, 157 irreducible k-points) on 4 vCPUs (AMD EPYC).", "Together these used 13 vCPU-minutes."]}}